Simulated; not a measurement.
{"formula": "W5P4", "space_group": "I4/m", "property": "Bader charges", "method": {"name": "r²SCAN, with Bader's analysis of the density", "program": "our DFT code", "known_error": "In our tests on over 100 crystals, our DFT code's and VASP's mean charges of an element differed by 0.01 e in the median, and by about 0.3 e at most, in perchlorates, where our DFT code's match a calculation with all the electrons."}, "notes": ["Sites are numbered by element in the order of the structure's list, and are given only where an element's atoms differ by 0.05 e or more.", "A Bader charge is not an oxidation state: in a salt it's usually smaller, and in an alloy it also counts how the atoms share the space.", "Our own script averages the atoms' charges, and gives any maximum of the density on a bond between two like atoms of a non-metal or metalloid to those atoms.", "Electrons between the atoms, as in an electride, count as an atom's unless the density has a maximum there.", "The values leave out spin–orbit coupling."], "values": {"mean_charges_e": {"W": 0.69, "P": -0.86}, "charges_of_unlike_sites_e": {"W1": 0.36, "W2": 0.77}, "mean_basin_volumes_Å3": {"W": 14.2, "P": 17.6}}, "structure": {"cell": {"a": 9.373, "c": 3.21}, "sites": [["W", "2a", 0, 0, 0], ["W", "8h", 0.293, 0.3793, 0], ["P", "8h", 0.057, 0.2822, 0]], "relaxed_in": "r²SCAN", "starting_structure": "a guess, made by putting other elements into a known structure and scaling its cell"}, "ground_state": {"method": "r²SCAN", "program": "our DFT code", "energy_above_hull_meV_per_atom": 20, "magnetic_order": "none"}, "run_times": {"this_property": ["Our DFT code, r²SCAN single point with Bader charges (9 atoms, 648 k-points): 36 s on 4 vCPUs (AMD EPYC)."]}}